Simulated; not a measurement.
{"material": "F-43m ZnSe(110) on P6₃/mmc MgMoN₂(10-12)", "family": "junctions of semiconductors and insulators", "design": {"substrate": "MgMoN2", "film": "ZnSe", "fit": 1}, "method": "One abrupt interface between two stoichiometric slabs in vacuum, at 0 K, with the film strained to the substrate. Indices are on the axes of each space group's standard setting. Each crystal was relaxed beforehand in r²SCAN+rVV10 in VASP. The learned potential PET-MAD ranked its faces and endings, and with D3 chose the arrangement, and but for magnetic metals and some other magnets set the film's thinning and inner displacements and each slab's far face, which DFT holds as they are. r²SCAN+rVV10 in our DFT code (PAW, 480 eV, dipole correction) relaxed up to 6 Å on each side of the interface, and the same atoms of each slab alone, for up to three pairs of endings. The values are those of the pair with the highest work of separation less the cost of its two cuts, which is the potential's less what the bare slabs gain in DFT. Band edges are those of the unstrained bulk crystals in HSE06, plus any spin–orbit shift from r²SCAN in VASP, lined up by the atoms' potentials in each slab's middle, and followed to the interface along any field there.", "check_against_measurements": {"summary": "The valence offsets were compared with published measurements on 103 pairs, whatever face was measured, and the conduction offsets on 40, many of them derived from measured gaps. They were 0.91 and 0.93 eV off (root mean square). Half of the valence offsets were within 0.38 eV, but 19 missed by over 1 eV, and the worst by 3.9 eV. Sorted afterwards, those with a face that is said to be made neutral by a partly filled plane, or with a warning of a field, did no better than predicting no change, and those with a gap of over 6 eV were about 1.2 eV off. The work and the dipole are unchecked. About a fifth of the library was added after this comparison: most of its magnets, ordered alloys and semimetals, every crystal of over 24 atoms, and those with Pr, Nd or a noble gas.", "properties": {"valence offset": {"bar": "missed, with a mean error in a change of 0.92 eV, against a bar of 0.35 and 1.76 for predicting no change", "least_change_taken_as_resolved": "0.95 eV"}, "conduction offset": {"bar": "missed, with a mean error in a change of 0.70 eV, against a bar of 0.35 and 1.42 for predicting no change", "least_change_taken_as_resolved": "0.95 eV"}}}, "known_limit": "Our DFT code often warns that a k-mesh, which is shifted off Γ, lacks the crystal's symmetry. For 107 bulk crystals with that warning, the HSE06 gaps were within 0.1 eV of VASP's. Its effect on the slabs is untested.", "warnings": ["Nothing tests how far the two crystals would react in time, or whether this interface could be grown. Other faces, endings or oxygen contents can give very different values."], "caution": "Some of these results are doubtful; see the notes after them.", "substrate": {"formula": "MgMoN2", "space_group": "P6_3/mmc", "lattice_lengths_A": [2.906, 2.906, 10.504], "face": "(10-12)", "cells_in_the_ending": 1, "outer_planes_before_relaxing": "N, MoN at 1.1 Å, Mg₂N at 1.4 Å, Mo at 1.7 Å", "on_the_relaxed_bare_face": "each element's outermost atom lies at a depth of 0.0 Å for N, 1.0 Å for Mo and 1.0 Å for Mg", "hse06_gap_eV": 1.28, "r2scan_rvv10_gap_without_spin_orbit_coupling_eV": 0.87, "spin_orbit_coupling_included": true, "bare_ionisation_energy_eV": 4.61, "bare_electron_affinity_eV": 3.33}, "film": {"formula": "ZnSe", "space_group": "F-43m", "lattice_lengths_A": [5.645, 5.645, 5.645], "face": "(110)", "cells_in_the_ending": 1, "outer_planes_before_relaxing": "ZnSe, ZnSe at 2.0 Å", "on_the_relaxed_bare_face": "each element's outermost atom lies at a depth of 0.0 Å for Se and 0.7 Å for Zn", "note": "The lattice lengths are the unstrained crystal's, and the bare levels the strained film's.", "hse06_gap_eV": 2.34, "r2scan_rvv10_gap_without_spin_orbit_coupling_eV": 1.87, "spin_orbit_coupling_included": true, "bare_ionisation_energy_eV": 6.17, "bare_electron_affinity_eV": 3.83}, "fit": "3 cells of ZnSe(110) on 2 of MgMoN₂(10-12), with [001] along [1-210], in 67.7 Å² and 220 atoms; the film is strained by +3.0% and −2.7% in the plane and −0.6% along its normal", "values": {"valence_offset_eV": -1.51, "conduction_offset_eV": -0.45, "work_of_separation_J_per_m2": 0.6, "shortest_distance_across_A": 1.88, "interface_dipole_eV": 0.05, "alignment": "staggered (type II), with the lower conduction edge in ZnSe and the higher valence edge in MgMoN₂"}, "standard_errors": {}, "definitions": {"valence_offset_eV": "The film's valence edge less the substrate's.", "conduction_offset_eV": "The film's conduction edge less the substrate's.", "work_of_separation_J_per_m2": "The energy to part the interface into two relaxed slabs, with the film still strained.", "shortest_distance_across_A": "The shortest distance between an atom of the substrate and one of the film.", "interface_dipole_eV": "How far joining raises the film's levels against the substrate's, from where a common vacuum level puts them."}, "search": ["the learned potential PET-MAD, with D3's dispersion, relaxed 32 placings, and has a work of separation of 0.65 J/m² for this one", "MgMoN₂ ends, before relaxing and in one cell of its face, in N, MoN at 1.1 Å, Mg₂N at 1.4 Å, Mo at 1.7 Å", "ZnSe ends, before relaxing and in one cell of its face, in ZnSe, ZnSe at 2.0 Å"], "other_endings": [], "bonding": "shortest distance across 1.88 Å (Se–N, the film's atom first); contacts within 1.17 times their covalent radii and 0.7 Å of both atoms' shortest: Se–N 1.5 per nm² at 1.88 Å, Zn–N 4.4 per nm² at 1.93–2.12 Å, Se–Mg 1.5 per nm² at 2.58 Å, Se–Mo 1.5 per nm² at 2.94 Å", "structure": {"cell_A": [[5.813, 0.0, 0.0], [0.0, 11.648, 0.0], [0.0, 0.0, 56.0]], "symbols": "N Mo N Mg Mg N Mo N N Mo N Mg Mg N Mo N N Mo N Mg Mg N Mo N N Mo N Mg Mg N Mo N N Mo N Mg Mg N Mo N N Mo N Mg Mg N Mo N N Mo N Mg Mg N Mo N N Mo N Mg Mg N Mo N N Mo N Mg Mg N Mo N N Mo N Mg Mg N Mo N N Mo N Mg Mg N Mo N N Mo N Mg Mg N Mo N N Mo N Mg Mg N Mo N N Mo N Mg Mg N Mo N N Mo N Mg Mg N Mo N N Mo N Mg Mg N Mo N N Mo N Mg Mg N Mo N N Mo N Mg Mg N Mo N N Mo N Mg Mg N Mo N N Mo N Mg Mg N Mo N Zn Se Zn Se Zn Se Zn Se Zn Se Zn Se Zn Se Zn Se Zn Se Zn Se Zn Se Zn Se Zn Se Zn Se Zn Se Zn Se Zn Se Zn Se Zn Se Zn Se Zn Se Zn Se Zn Se Zn Se Zn Se Zn Se Zn Se Zn Se Zn Se Zn Se", "substrate_atoms": 160, "positions_from_the_learned_potential_A": [[1.45, 8.85, 6.96], [1.46, 10.31, 7.95], [5.81, 0.19, 7.94], [1.45, 1.77, 8.11], [5.81, 7.7, 8.03], [0.0, 3.38, 8.3], [1.46, 4.8, 8.72], [0.0, 9.61, 9.28], [1.46, 6.78, 9.43], [0.0, 11.52, 10.17], [1.46, 1.38, 10.3], [0.0, 2.89, 10.47], [1.45, 8.72, 10.49], [1.46, 4.5, 10.66], [0.0, 6.05, 10.83], [1.45, 10.71, 11.45], [0.0, 7.92, 11.81], [1.45, 0.94, 12.37], [0.0, 2.47, 12.56], [1.45, 4.03, 12.74], [0.0, 9.86, 12.74], [0.0, 5.6, 12.92], [1.45, 7.13, 13.12], [0.0, 0.14, 13.67], [1.45, 9.02, 14.07], [0.0, 2.03, 14.63], [1.45, 3.56, 14.83], [0.0, 5.12, 15.01], [1.45, 10.95, 15.01], [1.45, 6.69, 15.19], [0.0, 8.22, 15.39], [1.45, 1.23, 15.94], [-0.0, 10.11, 16.34], [1.45, 3.12, 16.9], [0.0, 4.64, 17.1], [1.45, 6.21, 17.28], [0.0, 0.39, 17.28], [-0.0, 7.78, 17.46], [1.45, 9.3, 17.66], [0.0, 2.31, 18.21], [1.45, 11.19, 18.61], [-0.0, 4.2, 19.17], [1.45, 5.73, 19.37], [0.0, 7.3, 19.55], [1.45, 1.47, 19.55], [1.45, 8.86, 19.73], [0.0, 10.39, 19.93], [1.45, 3.4, 20.48], [2.91, 0.63, 20.88], [1.45, 5.29, 21.44], [0.0, 6.82, 21.64], [1.45, 8.39, 21.82], [0.0, 2.56, 21.82], [2.91, 9.95, 22.0], [1.45, 11.48, 22.2], [0.0, 4.49, 22.75], [1.45, 1.72, 23.15], [2.91, 6.38, 23.71], [1.45, 7.91, 23.91], [0.0, 9.47, 24.09], [1.45, 3.65, 24.09], [1.45, 11.04, 24.26], [5.81, 0.91, 24.46], [1.45, 5.58, 25.01], [2.91, 2.79, 25.38], [1.44, 7.46, 25.98], [5.8, 9.02, 26.18], [1.44, 10.59, 26.35], [0.01, 4.76, 26.33], [2.9, 0.47, 26.53], [1.46, 2.0, 26.68], [0.02, 6.7, 27.35], [1.46, 3.91, 27.58], [2.89, 8.67, 28.1], [1.46, 10.03, 28.47], [0.02, 0.02, 28.74], [1.5, 5.9, 28.78], [1.48, 1.66, 28.8], [0.02, 3.09, 28.83], [2.96, 4.78, 29.88], [4.36, 8.85, 6.96], [4.36, 10.31, 7.95], [2.91, 0.19, 7.94], [4.36, 1.77, 8.11], [2.91, 7.7, 8.03], [2.91, 3.38, 8.3], [4.37, 4.8, 8.72], [2.91, 9.61, 9.28], [4.36, 6.78, 9.43], [2.91, 11.52, 10.17], [4.36, 1.38, 10.3], [2.91, 2.89, 10.47], [4.36, 8.72, 10.49], [4.36, 4.5, 10.66], [2.91, 6.05, 10.83], [4.36, 10.71, 11.45], [2.91, 7.92, 11.81], [4.36, 0.94, 12.37], [2.91, 2.47, 12.56], [4.36, 4.03, 12.74], [2.91, 9.86, 12.74], [2.91, 5.6, 12.92], [4.36, 7.13, 13.12], [2.91, 0.14, 13.67], [4.36, 9.02, 14.07], [2.91, 2.03, 14.63], [4.36, 3.56, 14.83], [2.91, 5.12, 15.01], [4.36, 10.95, 15.01], [4.36, 6.69, 15.19], [2.91, 8.22, 15.39], [4.36, 1.23, 15.94], [2.91, 10.11, 16.34], [4.36, 3.12, 16.9], [2.91, 4.64, 17.1], [4.36, 6.21, 17.28], [2.91, 0.39, 17.28], [2.91, 7.78, 17.46], [4.36, 9.3, 17.66], [2.91, 2.31, 18.21], [4.36, 11.19, 18.61], [2.91, 4.2, 19.17], [4.36, 5.73, 19.37], [2.91, 7.3, 19.55], [4.36, 1.47, 19.55], [4.36, 8.86, 19.73], [2.91, 10.39, 19.93], [4.36, 3.4, 20.48], [5.81, 0.63, 20.88], [4.36, 5.29, 21.44], [2.91, 6.82, 21.64], [4.36, 8.39, 21.82], [2.91, 2.56, 21.82], [5.81, 9.95, 22.0], [4.36, 11.48, 22.2], [2.91, 4.49, 22.75], [4.36, 1.72, 23.15], [5.81, 6.38, 23.71], [4.36, 7.91, 23.91], [2.91, 9.47, 24.09], [4.36, 3.65, 24.09], [4.36, 11.04, 24.26], [2.91, 0.91, 24.45], [4.36, 5.58, 25.01], [5.81, 2.79, 25.38], [4.37, 7.47, 25.99], [2.91, 9.01, 26.17], [4.37, 10.59, 26.38], [2.9, 4.77, 26.32], [5.81, 0.47, 26.55], [4.35, 1.98, 26.69], [2.91, 6.71, 27.33], [4.37, 3.89, 27.57], [0.02, 8.58, 28.17], [4.29, 10.07, 28.66], [2.86, 0.04, 28.68], [4.38, 5.82, 28.6], [4.32, 1.62, 28.88], [2.91, 3.23, 28.86], [0.05, 4.86, 29.76], [1.8, 7.76, 48.39], [2.97, 9.7, 49.04], [4.28, 5.82, 46.99], [5.76, 7.76, 46.88], [1.4, 7.75, 44.9], [2.88, 5.81, 44.94], [4.3, 5.81, 42.94], [5.77, 7.75, 42.94], [1.39, 7.75, 40.96], [2.86, 5.81, 40.96], [4.3, 5.81, 38.98], [5.77, 7.75, 38.98], [1.39, 7.75, 36.99], [2.86, 5.81, 36.99], [4.36, 5.84, 35.09], [5.75, 7.8, 34.98], [1.21, 7.84, 32.9], [2.73, 5.94, 33.28], [3.89, 5.76, 31.27], [5.55, 7.65, 30.9], [1.8, 11.64, 48.39], [2.97, 1.93, 49.04], [4.28, 9.7, 46.99], [5.76, 11.64, 46.88], [1.4, 11.64, 44.9], [2.88, 9.7, 44.94], [4.3, 9.69, 42.94], [5.77, 11.63, 42.94], [1.39, 11.63, 40.96], [2.86, 9.69, 40.96], [4.3, 9.69, 38.98], [5.77, 11.63, 38.98], [1.39, 11.63, 36.99], [2.86, 9.69, 36.99], [4.21, 9.68, 34.94], [5.74, 11.6, 35.05], [1.47, 11.6, 33.19], [2.84, 9.65, 32.84], [4.36, 9.75, 30.8], [0.02, 11.57, 31.3], [1.8, 3.87, 48.39], [2.97, 5.82, 49.04], [4.28, 1.93, 46.99], [5.76, 3.87, 46.88], [1.4, 3.87, 44.9], [2.88, 1.93, 44.94], [4.3, 1.93, 42.94], [5.77, 3.87, 42.94], [1.39, 3.87, 40.96], [2.86, 1.93, 40.96], [4.3, 1.93, 38.98], [5.77, 3.87, 38.98], [1.39, 3.87, 36.99], [2.86, 1.93, 36.99], [4.31, 1.9, 35.03], [5.76, 3.85, 35.0], [1.57, 3.88, 33.17], [2.9, 1.91, 33.0], [4.35, 1.78, 31.04], [5.7, 3.93, 31.36]], "relaxed_positions_A": [[1.45, 8.85, 6.96], [1.46, 10.31, 7.95], [5.81, 0.19, 7.94], [1.45, 1.77, 8.11], [5.81, 7.7, 8.03], [0.0, 3.38, 8.3], [1.46, 4.8, 8.72], [0.0, 9.61, 9.28], [1.46, 6.78, 9.43], [0.0, 11.52, 10.17], [1.46, 1.38, 10.3], [0.0, 2.89, 10.47], [1.45, 8.72, 10.49], [1.46, 4.5, 10.66], [0.0, 6.05, 10.83], [1.45, 10.71, 11.45], [0.0, 7.92, 11.81], [1.45, 0.94, 12.37], [0.0, 2.47, 12.56], [1.45, 4.03, 12.74], [0.0, 9.86, 12.74], [0.0, 5.6, 12.92], [1.45, 7.13, 13.12], [0.0, 0.14, 13.67], [1.45, 9.02, 14.07], [0.0, 2.03, 14.63], [1.45, 3.56, 14.83], [0.0, 5.12, 15.01], [1.45, 10.95, 15.01], [1.45, 6.69, 15.19], [0.0, 8.22, 15.39], [1.45, 1.23, 15.94], [0.0, 10.11, 16.34], [1.45, 3.12, 16.9], [0.0, 4.64, 17.1], [1.45, 6.21, 17.28], [0.0, 0.39, 17.28], [0.0, 7.78, 17.46], [1.45, 9.3, 17.66], [0.0, 2.31, 18.21], [1.45, 11.19, 18.61], [0.0, 4.2, 19.17], [1.45, 5.73, 19.37], [0.0, 7.3, 19.55], [1.45, 1.47, 19.55], [1.45, 8.86, 19.73], [0.0, 10.39, 19.93], [1.45, 3.4, 20.48], [2.91, 0.63, 20.88], [1.45, 5.29, 21.44], [0.0, 6.82, 21.64], [1.45, 8.39, 21.82], [0.0, 2.56, 21.82], [2.91, 9.95, 22.0], [1.45, 11.48, 22.2], [0.0, 4.49, 22.75], [1.45, 1.72, 23.15], [2.91, 6.38, 23.71], [1.45, 7.91, 23.91], [0.0, 9.47, 24.09], [1.45, 3.65, 24.09], [1.45, 11.04, 24.26], [5.81, 0.91, 24.46], [1.45, 5.59, 25.02], [2.91, 2.79, 25.39], [1.45, 7.46, 25.99], [5.8, 9.02, 26.19], [1.44, 10.6, 26.37], [0.01, 4.77, 26.35], [2.91, 0.47, 26.54], [1.46, 2.0, 26.7], [0.02, 6.69, 27.35], [1.47, 3.91, 27.58], [2.88, 8.65, 28.12], [1.46, 10.05, 28.49], [0.03, 0.03, 28.79], [1.5, 5.96, 28.84], [1.48, 1.65, 28.8], [0.04, 3.12, 28.85], [2.96, 4.84, 29.9], [4.36, 8.85, 6.96], [4.36, 10.31, 7.95], [2.91, 0.19, 7.94], [4.36, 1.77, 8.11], [2.91, 7.7, 8.03], [2.91, 3.38, 8.3], [4.37, 4.8, 8.72], [2.91, 9.61, 9.28], [4.36, 6.78, 9.43], [2.91, 11.52, 10.17], [4.36, 1.38, 10.3], [2.91, 2.89, 10.47], [4.36, 8.72, 10.49], [4.36, 4.5, 10.66], [2.91, 6.05, 10.83], [4.36, 10.71, 11.45], [2.91, 7.92, 11.81], [4.36, 0.94, 12.37], [2.91, 2.47, 12.56], [4.36, 4.03, 12.74], [2.91, 9.86, 12.74], [2.91, 5.6, 12.92], [4.36, 7.13, 13.12], [2.91, 0.14, 13.67], [4.36, 9.02, 14.07], [2.91, 2.03, 14.63], [4.36, 3.56, 14.83], [2.91, 5.12, 15.01], [4.36, 10.95, 15.01], [4.36, 6.69, 15.19], [2.91, 8.22, 15.39], [4.36, 1.23, 15.94], [2.91, 10.11, 16.34], [4.36, 3.12, 16.9], [2.91, 4.64, 17.1], [4.36, 6.21, 17.28], [2.91, 0.39, 17.28], [2.91, 7.78, 17.46], [4.36, 9.3, 17.66], [2.91, 2.31, 18.21], [4.36, 11.19, 18.61], [2.91, 4.2, 19.17], [4.36, 5.73, 19.37], [2.91, 7.3, 19.55], [4.36, 1.47, 19.55], [4.36, 8.86, 19.73], [2.91, 10.39, 19.93], [4.36, 3.4, 20.48], [5.81, 0.63, 20.88], [4.36, 5.29, 21.44], [2.91, 6.82, 21.64], [4.36, 8.39, 21.82], [2.91, 2.56, 21.82], [5.81, 9.95, 22.0], [4.36, 11.48, 22.2], [2.91, 4.49, 22.75], [4.36, 1.72, 23.15], [5.81, 6.38, 23.71], [4.36, 7.91, 23.91], [2.91, 9.47, 24.09], [4.36, 3.65, 24.09], [4.36, 11.04, 24.27], [2.91, 0.91, 24.46], [4.36, 5.58, 25.02], [5.81, 2.79, 25.4], [4.37, 7.47, 25.99], [2.92, 9.01, 26.18], [4.37, 10.6, 26.4], [2.91, 4.77, 26.34], [5.81, 0.47, 26.56], [4.36, 2.0, 26.71], [2.91, 6.7, 27.34], [4.36, 3.9, 27.59], [0.05, 8.6, 28.18], [4.3, 10.08, 28.68], [2.87, 0.06, 28.71], [4.39, 5.84, 28.65], [4.33, 1.65, 28.92], [2.9, 3.26, 28.88], [0.06, 4.85, 29.76], [1.76, 7.78, 48.43], [2.93, 9.72, 49.09], [4.24, 5.84, 47.04], [5.72, 7.78, 46.93], [1.36, 7.78, 44.95], [2.84, 5.84, 44.99], [4.25, 5.83, 42.99], [5.73, 7.78, 42.99], [1.35, 7.78, 41.01], [2.82, 5.83, 41.01], [4.25, 5.83, 39.02], [5.73, 7.78, 39.02], [1.35, 7.78, 37.04], [2.82, 5.83, 37.04], [4.33, 5.87, 35.12], [5.71, 7.83, 35.05], [1.14, 7.91, 32.93], [2.65, 5.99, 33.36], [3.82, 5.79, 31.35], [5.5, 7.66, 30.94], [1.76, 11.67, 48.43], [2.93, 1.96, 49.09], [4.24, 9.73, 47.04], [5.72, 11.67, 46.93], [1.36, 11.66, 44.95], [2.84, 9.72, 44.99], [4.25, 9.72, 42.99], [5.73, 11.66, 42.99], [1.35, 11.66, 41.01], [2.82, 9.72, 41.01], [4.25, 9.72, 39.02], [5.73, 11.66, 39.02], [1.35, 11.66, 37.04], [2.82, 9.72, 37.04], [4.16, 9.7, 34.97], [5.7, 11.62, 35.11], [1.44, 11.62, 33.25], [2.82, 9.68, 32.88], [4.35, 9.76, 30.78], [-0.03, 11.6, 31.37], [1.76, 3.9, 48.43], [2.93, 5.84, 49.09], [4.24, 1.96, 47.04], [5.72, 3.9, 46.93], [1.36, 3.9, 44.95], [2.84, 1.96, 44.99], [4.25, 1.95, 42.99], [5.73, 3.89, 42.99], [1.35, 3.89, 41.01], [2.82, 1.95, 41.01], [4.25, 1.95, 39.02], [5.73, 3.89, 39.02], [1.35, 3.89, 37.04], [2.82, 1.95, 37.04], [4.27, 1.93, 35.06], [5.73, 3.88, 35.05], [1.53, 3.9, 33.18], [2.89, 1.93, 33.02], [4.35, 1.81, 31.03], [5.63, 4.02, 31.42]], "largest_force_eV_per_A": 0.047}, "notes_on_the_results": {"warnings": ["Alone, the slab of MgMoN₂ has states deep in its gap, as a face that isn't fully reconstructed does. Its bare levels, the dipole and the work may therefore be far from a real surface's, and so may the line-up where the crystals hardly bond.", "The joined cell has next to no gap in r²SCAN, so the offsets depend on how the states there are filled."]}, "run_times": ["structure search with the learned potential PET-MAD and D3 (220 atoms): 359 s on 16 vCPUs (AMD EPYC).", "r²SCAN+rVV10 potentials and edges of a bulk crystal in our DFT code, 2 runs (2 to 8 atoms): 4 to 5 s each on 16 vCPUs (AMD EPYC, Intel Xeon).", "HSE06 band edges of a bulk crystal in our DFT code, 2 runs (2 to 8 atoms): 5 to 6 s each on 16 vCPUs (AMD EPYC).", "r²SCAN+rVV10 relaxation of a slab in our DFT code, 3 runs (60 to 220 atoms): 64 to 2,717 s each on 16 vCPUs (Intel Xeon).", "r²SCAN+rVV10 single point of a slab in our DFT code, 3 runs (60 to 220 atoms): 48 to 393 s each on 16 vCPUs (Intel Xeon)."]}